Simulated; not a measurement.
{"formula": "KSr3RhO6", "space_group": "R-3c", "property": "magnetic ground state among collinear orders", "method": {"name": "r²SCAN", "program": "dft", "known_error": "On insulators without a U in our tests, it told rightly whether a magnet has a net moment or is an antiferromagnet in 124 of 135, missed measured ordered moments by 0.4 μB on average, and gave an order to 9 of 22 that really have none. Its competing phases and elements may have used any of our builds. Put on one zero, their energies agreed within 0.13 meV per atom in nine of ten, but about one magnetic run in fifty ended in another state."}, "notes": ["The moments are spins alone, and a site's is that within a sphere whose radius is about 0.4 of its atom's shortest bond. That holds only a third to three quarters of a 4d or 5d ion's spin."], "caution": "Some of these results are doubtful; see the notes after them.", "values": {"magnetic_order": "antiferromagnetic", "kind_of_order_is_decided_in_this_method": true, "net_moment_μB_per_formula_unit": 0.0, "site_moments_μB": {"Rh": [0.9, -0.9], "O": [0.17, -0.17, 0.09, -0.09]}, "list_of_orders": [{"order": "parallel spins", "energy_meV_per_magnetic_atom": 0}, {"order": "the ground state's order (spins opposed in 1/3 of the Rh–Rh pairs at 5.89 Å and 2/3 at 6.87 Å)", "energy_meV_per_magnetic_atom": 8.5}, {"order": "spins opposed in half of the Rh–Rh pairs at 5.89 Å and 1/3 at 6.87 Å", "energy_meV_per_magnetic_atom": 11.3}, {"order": "spins opposed in all of the Rh–Rh pairs at 5.89 Å and none at 6.87 Å", "energy_meV_per_magnetic_atom": 11.5}]}, "structure": {"cell": {"a": 9.555, "c": 12.321}, "sites": [["K", "6a", 0, 0, 0.25], ["Sr", "18e", 0.3646, 0, 0.25], ["Rh", "6b", 0, 0, 0], ["O", "36f", 0.0264, 0.1846, 0.409]], "relaxed_in": "r²SCAN", "starting_structure": "a guess, made by putting other elements into another crystal's structure, and relaxing or resizing it with learned potentials"}, "ground_state": {"method": "r²SCAN", "program": "dft", "energy_above_hull_meV_per_atom": 0}, "notes_on_the_results": {"notes": ["By their coarse meshes of k-points, the list's energies can be several meV off.", "Spins are opposed in 1/3 of the Rh–Rh pairs at 5.89 Å and in all at 6.16 Å. The spins form alternating (012) layers, 4.9 Å apart.", "This is the lowest state found from nine collinear starts. The list's distances and energies, per Rh, are from rougher runs with fewer k-points, on the structure to which parallel spins first relaxed. With the two compared states relaxed and with the full k-points, this state lies 4.1 meV per Rh below parallel spins. The list leaves out further states, from +11.6 up.", "The starting structure's symmetry leaves electrons in a partly filled degenerate level, which this order's lower symmetry splits. Parallel spins weren't found with the same distortion, so the small difference between the two may hold more than a coupling of the spins.", "In its magnetic order, a distortion shifts atoms by up to 0.07 Å, which is averaged out in the structure that is given. Before that averaging, Rh has 6 O (2 at 1.96, 2 at 2.01 and 2 at 2.02 Å).", "Without a U, the gap in r²SCAN of a compound with moments on an open d shell can be several times too narrow.", "The ground state leaves out spin–orbit coupling, which is strong on Rh, and can change or remove the moments, and with them the order and any gap."]}}